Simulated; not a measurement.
{"material": "I4/mcm W₅Si₃(110) on Pm-3m CsBr(110)", "family": "metals on semiconductors and insulators", "design": {"substrate": "CsBr", "film": "W5Si3", "fit": 1}, "method": "One abrupt interface between two stoichiometric slabs in vacuum, at 0 K, with the film strained to the substrate. Indices are on the axes of each space group's standard setting. Each crystal was relaxed beforehand in r²SCAN+rVV10 in VASP. The learned potential PET-MAD ranked its faces and endings, and with D3 chose the arrangement, and but for magnetic metals and some other magnets set the film's thinning and inner displacements and each slab's far face, which DFT holds as they are. r²SCAN+rVV10 in our DFT code (PAW, 480 eV, dipole correction) relaxed up to 6 Å on each side of the interface, and the same atoms of each slab alone, for up to three pairs of endings. The values are those of the pair with the highest work of separation less the cost of its two cuts, which is the potential's less what the bare slabs gain in DFT. Band edges are those of the unstrained bulk crystals in HSE06, plus any spin–orbit shift from r²SCAN in VASP, lined up by the atoms' potentials in each slab's middle, and followed to the interface along any field there.", "check_against_measurements": {"summary": "The barriers were compared with published measurements on 249 pairs, whatever face was measured and with a pair's two barriers related by its measured gap, and were 0.45 eV off for electrons and 0.53 for holes (root mean square), with the largest misses on wide gaps. Their differences between two substrates under one metal beat predicting none, though for electrons only narrowly without the gaps of over 5 eV, but those between two metals on one substrate didn't: they were 0.44 eV off against 0.38, though 70% of those measured at 0.2 eV or more had the right sign. The works were compared with those of 62 pairs, mostly from liquid drops on ceramics or glass and then raised by 28% (the median by which the solid metals' calculated surface energies exceed their liquids' measured surface tensions), and were 0.76 J/m² too high on average, most of all on nitrides, SiC and diamond, and their differences were worse than predicting none (1.04 against 0.54 J/m²). The dipole is unchecked. Where two metals' barriers were calculated to differ by 0.65 eV or more, the measured difference was typically a third of that, so a ranking of metals is the calculation's, and may not hold in real contacts. The 25 electron barriers that were calculated at 0.6 eV or less, with 1.5 eV or more for holes, were 0.5 eV too low on average. About a fifth of the library was added after this comparison: most of its magnets, ordered alloys and semimetals, every crystal of over 24 atoms, and those with Pr, Nd or a noble gas. Eleven electron barriers with those metals, seven of them Cr's, were then 0.77 eV off, or 0.43 without Cr on BN, which was 2.2 eV too low. Three more were stopped unfinished.", "properties": {"electron barrier": {"bar": "missed, with an error in a change of substrate of 0.63 eV, against a bar of 0.40 and 1.31 for predicting no change", "least_change_taken_as_resolved": "0.65 eV"}, "hole barrier": {"bar": "missed, with an error in a change of substrate of 0.80 eV, against a bar of 0.40 and 1.71 for predicting no change", "least_change_taken_as_resolved": "0.8 eV"}}, "failed": {"a barrier's change between two metals on one substrate": "an error of 0.44 eV, against a bar of 0.40 and 0.38 for predicting no change", "work of separation": "an error in a change of 1.04 J/m², against a bar of 0.45 and 0.54 for predicting no change"}}, "known_limit": "Against measurements of liquid metals on crystals with a gap, this method's works of separation did worse than predicting no change. They are those of ideal, clean faces, and can be many times the measured ones, above all on diamond, SiC and nitrides.", "warnings": ["Nothing tests how far the two crystals would react in time, or whether this interface could be grown. Other faces, endings or oxygen contents can give very different values."], "substrate": {"formula": "CsBr", "space_group": "Pm-3m", "lattice_lengths_A": [4.271, 4.271, 4.271], "face": "(110)", "cells_in_the_ending": 1, "outer_planes_before_relaxing": "CsBr, CsBr at 3.0 Å", "on_the_relaxed_bare_face": "each element's outermost atom lies at a depth of 0.0 Å for Br and 0.0 Å for Cs", "hse06_gap_eV": 5.57, "r2scan_rvv10_gap_without_spin_orbit_coupling_eV": 5.26, "spin_orbit_coupling_included": true, "bare_ionisation_energy_eV": 6.08, "bare_electron_affinity_eV": 0.51}, "film": {"formula": "W5Si3", "space_group": "I4/mcm", "lattice_lengths_A": [9.595, 9.595, 4.925], "face": "(110)", "cells_in_the_ending": 1, "outer_planes_before_relaxing": "W₂Si, W₂ at 1.0 Å, W₂Si₂ at 2.4 Å", "on_the_relaxed_bare_face": "each element's outermost atom lies at a depth of 0.0 Å for Si and 0.3 Å for W", "note": "The lattice lengths are the unstrained crystal's, and the bare levels the strained film's.", "bare_work_function_eV": 4.64}, "fit": "3 cells of W₅Si₃(110) on 4 of CsBr(110), with [1-11] along [1-11], in 103.2 Å² and 144 atoms; the film is strained by +2.8% and +0.1% in the plane and −1.0% along its normal", "values": {"electron_barrier_eV": 1.74, "hole_barrier_eV": 3.83, "work_of_separation_J_per_m2": 0.6, "shortest_distance_across_A": 2.83, "interface_dipole_eV": 2.39}, "standard_errors": {}, "definitions": {"electron_barrier_eV": "The substrate's conduction edge less the Fermi level.", "hole_barrier_eV": "The Fermi level less the substrate's valence edge.", "work_of_separation_J_per_m2": "The energy to part the interface into two relaxed slabs, with the film still strained.", "shortest_distance_across_A": "The shortest distance between an atom of the substrate and one of the film.", "interface_dipole_eV": "How far joining raises the film's levels against the substrate's, from where a common vacuum level puts them."}, "search": ["the learned potential PET-MAD, with D3's dispersion, relaxed 30 placings of 3 pairs of endings, and has a work of separation of 0.56 J/m² for this one", "CsBr ends, before relaxing and in one cell of its face, in CsBr, CsBr at 3.0 Å", "W₅Si₃ ends, before relaxing and in one cell of its face, in W₂Si, W₂ at 1.0 Å, W₂Si₂ at 2.4 Å"], "other_endings": ["in the same DFT with W₅Si₃ ending in Si, W₂Si at 1.0 Å, W₂ at 2.0 Å (the cut goes through a plane of Si₂, and leaves it partly filled, with Si), which ranks 0.30 J/m² behind: electron barrier 2.46 eV, hole barrier 3.11 eV, dipole +1.97 eV and work of separation 0.39 J/m², with a bare work function of 4.94 eV for W₅Si₃ and W–Br nearest across (its joined cell's furthest atom, of Br, moved 0.84 Å)", "in the same DFT with W₅Si₃ ending in Si₂, W₂Si at 1.0 Å, W₂ at 2.0 Å, which ranks 0.32 J/m² behind: electron barrier 3.39 eV, hole barrier 2.17 eV, dipole +0.95 eV and work of separation 0.30 J/m², with a bare work function of 4.86 eV for W₅Si₃ and Si–Br nearest across (its joined cell's furthest atom, of Cs, moved 0.29 Å)"], "bonding": "shortest distance across 2.83 Å (W–Br, the film's atom first); contacts within 1.17 times their covalent radii and 0.7 Å of both atoms' shortest: W–Br 3.9 per nm² at 2.83–2.88 Å, W–Cs 3.9 per nm² at 3.26–4.03 Å, Si–Cs 1.9 per nm² at 3.51 Å", "structure": {"cell_A": [[4.271, 6.04, 0.0], [-12.813, 6.04, 0.0], [0.0, 0.0, 44.8]], "symbols": "Cs Br Cs Br Cs Br Cs Br Cs Br Cs Br Cs Br Cs Br Cs Br Cs Br Cs Br Cs Br Cs Br Cs Br Cs Br Cs Br Cs Br Cs Br Cs Br Cs Br Cs Br Cs Br Cs Br Cs Br Si Si W W Si W W W W Si Si W W Si W W Si Si W W Si W W W W Si Si W W Si W W Si Si W W Si W W W W Si Si W W Si W W Si Si W W Si W W W W Si Si W W Si W W Si Si W W Si W W W W Si Si W W Si W W Si Si W W Si W W W W Si Si W W Si W W", "substrate_atoms": 48, "positions_from_the_learned_potential_A": [[-8.54, 9.06, 7.23], [-10.68, 6.04, 7.22], [-8.53, 6.05, 10.24], [-6.42, 9.06, 10.24], [-8.54, 9.06, 13.27], [-6.41, 6.04, 13.27], [-8.54, 6.04, 16.29], [-6.41, 9.06, 16.29], [-8.55, 9.07, 19.37], [-6.48, 6.01, 19.33], [-8.52, 5.9, 22.31], [-6.11, 8.85, 22.63], [-4.27, 9.06, 7.23], [-6.41, 6.04, 7.22], [-4.26, 6.05, 10.24], [-2.14, 9.06, 10.24], [-4.27, 9.06, 13.27], [-2.14, 6.04, 13.27], [-4.27, 6.04, 16.29], [-2.14, 9.06, 16.29], [-4.28, 9.03, 19.28], [-2.14, 6.06, 19.18], [-4.2, 6.11, 22.08], [-1.97, 8.77, 22.63], [0.0, 3.02, 7.23], [2.13, 6.04, 7.22], [-12.8, 6.05, 10.24], [2.13, 3.02, 10.24], [0.0, 3.02, 13.27], [-10.68, 6.04, 13.27], [0.0, 0.0, 16.29], [-10.68, 9.06, 16.29], [-0.01, 3.08, 19.29], [-10.69, 6.05, 19.44], [-0.03, 0.17, 22.31], [1.8, 3.31, 22.63], [-4.27, 3.02, 7.23], [-2.14, 6.04, 7.22], [0.01, 6.05, 10.24], [-2.14, 3.02, 10.24], [-4.27, 3.02, 13.27], [2.14, 6.04, 13.27], [0.0, 6.04, 16.29], [-2.14, 3.02, 16.29], [-4.26, 3.04, 19.31], [2.19, 6.09, 19.33], [-0.1, 6.04, 22.08], [-2.33, 3.38, 22.62], [0.7, 2.05, 37.58], [-0.73, 4.06, 37.58], [-1.73, 1.84, 36.5], [0.28, 6.28, 36.5], [2.83, 5.07, 36.51], [0.89, 3.7, 35.57], [-12.31, 6.45, 35.57], [-3.57, 2.05, 34.14], [2.12, 6.08, 34.14], [-0.94, 2.41, 34.2], [-0.52, 5.72, 34.2], [-12.25, 6.49, 32.85], [0.83, 3.66, 32.85], [2.83, 5.07, 31.92], [0.25, 6.27, 31.82], [-1.71, 1.86, 31.82], [-0.73, 4.07, 30.83], [0.7, 2.05, 30.83], [3.98, 5.89, 29.86], [1.66, 4.26, 29.84], [1.39, 7.11, 29.76], [-0.6, 5.67, 28.78], [-0.86, 2.47, 28.78], [2.1, 6.07, 27.54], [-3.57, 2.05, 27.47], [-12.31, 6.44, 27.54], [0.92, 3.71, 27.45], [-0.9, 2.39, 26.16], [-0.54, 5.74, 26.13], [1.46, 7.0, 25.1], [1.78, 4.25, 25.2], [3.89, 5.78, 25.38], [-2.15, 6.08, 37.58], [-3.57, 8.09, 37.58], [-4.58, 5.87, 36.5], [-6.84, 4.27, 36.5], [-4.29, 3.06, 36.51], [-1.96, 7.72, 35.57], [-2.34, 4.43, 35.57], [-6.42, 6.08, 34.14], [-5.0, 4.07, 34.14], [-3.78, 6.43, 34.2], [-7.63, 3.7, 34.2], [-2.29, 4.47, 32.85], [-2.02, 7.68, 32.85], [-4.29, 3.06, 31.92], [-6.86, 4.26, 31.82], [-4.56, 5.89, 31.82], [-3.58, 8.09, 30.83], [-2.15, 6.08, 30.83], [-3.13, 3.88, 29.82], [-1.17, 8.28, 29.82], [-5.7, 5.05, 29.75], [-7.71, 3.65, 28.78], [-3.7, 6.48, 28.78], [-5.0, 4.07, 27.47], [-6.4, 6.08, 27.53], [-2.36, 4.42, 27.43], [-1.94, 7.73, 27.43], [-3.76, 6.42, 26.13], [-7.67, 3.73, 26.16], [-5.76, 5.15, 25.1], [-1.1, 8.39, 25.21], [-3.2, 3.76, 25.21], [-5.0, 10.11, 37.58], [-10.69, 6.08, 37.58], [-7.42, 9.9, 36.5], [-9.68, 8.3, 36.5], [-7.13, 7.09, 36.51], [-9.08, 5.71, 35.57], [-5.19, 8.46, 35.57], [-9.27, 10.1, 34.14], [-7.85, 8.09, 34.14], [-6.63, 10.46, 34.2], [-10.48, 7.73, 34.2], [-5.13, 8.5, 32.85], [-9.13, 5.67, 32.85], [-7.13, 7.09, 31.92], [-9.71, 8.28, 31.82], [-7.41, 9.91, 31.82], [-10.69, 6.08, 30.83], [-5.0, 10.11, 30.83], [-5.96, 7.9, 29.84], [-8.28, 6.27, 29.86], [-8.56, 9.1, 29.78], [-10.54, 7.69, 28.82], [-6.57, 10.5, 28.81], [-7.84, 8.11, 27.55], [-9.28, 10.09, 27.55], [-5.21, 8.44, 27.45], [-9.07, 5.72, 27.54], [-6.6, 10.52, 26.17], [-10.51, 7.67, 26.17], [-8.56, 9.1, 25.15], [-8.19, 6.37, 25.38], [-6.08, 7.9, 25.21]], "relaxed_positions_A": [[-8.54, 9.06, 7.23], [-10.68, 6.04, 7.22], [-8.53, 6.05, 10.24], [-6.42, 9.06, 10.24], [-8.54, 9.06, 13.27], [-6.41, 6.04, 13.27], [-8.54, 6.04, 16.29], [-6.41, 9.06, 16.29], [-8.55, 9.07, 19.45], [-6.45, 6.02, 19.26], [-8.54, 5.84, 22.24], [-6.14, 8.83, 22.52], [-4.27, 9.06, 7.23], [-6.41, 6.04, 7.22], [-4.26, 6.05, 10.24], [-2.14, 9.06, 10.24], [-4.27, 9.06, 13.27], [-2.14, 6.04, 13.27], [-4.27, 6.04, 16.29], [-2.14, 9.06, 16.29], [-4.25, 9.01, 19.3], [-2.14, 6.05, 19.16], [-4.18, 6.08, 22.13], [-1.98, 8.83, 22.53], [0.0, 3.02, 7.23], [2.13, 6.04, 7.22], [-12.8, 6.05, 10.24], [2.13, 3.02, 10.24], [0.0, 3.02, 13.27], [-10.68, 6.04, 13.27], [0.0, 0.0, 16.29], [-10.68, 9.06, 16.29], [-0.02, 3.09, 19.31], [-10.68, 6.05, 19.32], [-0.01, 0.23, 22.24], [1.84, 3.3, 22.52], [-4.27, 3.02, 7.23], [-2.14, 6.04, 7.22], [0.01, 6.05, 10.24], [-2.14, 3.02, 10.24], [-4.27, 3.02, 13.27], [2.14, 6.04, 13.27], [0.0, 6.04, 16.29], [-2.14, 3.02, 16.29], [-4.27, 3.03, 19.35], [2.17, 6.08, 19.26], [-0.1, 6.05, 22.13], [-2.31, 3.3, 22.53], [0.7, 2.05, 37.61], [-0.72, 4.06, 37.6], [-1.72, 1.84, 36.53], [0.29, 6.28, 36.53], [2.84, 5.07, 36.53], [0.89, 3.69, 35.59], [-12.3, 6.44, 35.59], [-3.57, 2.04, 34.16], [2.12, 6.08, 34.16], [-0.93, 2.4, 34.22], [-0.51, 5.71, 34.22], [-12.25, 6.48, 32.87], [0.84, 3.65, 32.87], [2.84, 5.07, 31.95], [0.26, 6.27, 31.84], [-1.71, 1.85, 31.84], [-0.72, 4.06, 30.85], [0.7, 2.05, 30.85], [3.98, 5.88, 29.85], [1.66, 4.25, 29.87], [1.41, 7.09, 29.78], [-0.59, 5.68, 28.8], [-0.85, 2.46, 28.78], [2.11, 6.08, 27.54], [-3.55, 2.06, 27.5], [-12.29, 6.44, 27.53], [0.92, 3.75, 27.48], [-0.83, 2.41, 26.16], [-0.6, 5.75, 26.12], [1.45, 7.02, 25.13], [1.75, 4.2, 25.2], [3.84, 5.74, 25.43], [-2.14, 6.08, 37.61], [-3.57, 8.09, 37.6], [-4.57, 5.87, 36.53], [-6.83, 4.27, 36.53], [-4.28, 3.06, 36.53], [-1.95, 7.72, 35.59], [-2.34, 4.43, 35.59], [-6.42, 6.07, 34.16], [-5.0, 4.06, 34.16], [-3.78, 6.43, 34.22], [-7.63, 3.7, 34.22], [-2.28, 4.47, 32.87], [-2.01, 7.68, 32.87], [-4.28, 3.06, 31.95], [-6.86, 4.25, 31.84], [-4.56, 5.88, 31.84], [-3.57, 8.09, 30.85], [-2.15, 6.07, 30.85], [-3.13, 3.88, 29.82], [-1.16, 8.27, 29.83], [-5.71, 5.06, 29.78], [-7.72, 3.65, 28.78], [-3.7, 6.46, 28.8], [-5.01, 4.05, 27.5], [-6.41, 6.07, 27.54], [-2.35, 4.43, 27.44], [-1.95, 7.72, 27.44], [-3.7, 6.39, 26.12], [-7.74, 3.7, 26.16], [-5.74, 5.13, 25.13], [-1.09, 8.41, 25.23], [-3.2, 3.74, 25.23], [-4.99, 10.1, 37.61], [-10.69, 6.07, 37.6], [-7.42, 9.89, 36.53], [-9.68, 8.29, 36.53], [-7.13, 7.08, 36.53], [-9.07, 5.7, 35.59], [-5.18, 8.45, 35.59], [-9.26, 10.1, 34.16], [-7.84, 8.09, 34.16], [-6.62, 10.45, 34.22], [-10.48, 7.73, 34.22], [-5.13, 8.49, 32.87], [-9.13, 5.66, 32.87], [-7.13, 7.08, 31.95], [-9.71, 8.28, 31.84], [-7.4, 9.91, 31.84], [-10.69, 6.07, 30.85], [-4.99, 10.1, 30.85], [-5.96, 7.9, 29.87], [-8.28, 6.26, 29.85], [-8.55, 9.09, 29.8], [-10.55, 7.7, 28.81], [-6.56, 10.48, 28.81], [-7.85, 8.08, 27.55], [-9.26, 10.11, 27.55], [-5.21, 8.4, 27.47], [-9.08, 5.71, 27.53], [-6.57, 10.51, 26.15], [-10.53, 7.68, 26.15], [-8.55, 9.09, 25.15], [-8.13, 6.41, 25.42], [-6.05, 7.95, 25.2]], "largest_force_eV_per_A": 0.06}, "run_times": ["structure search with the learned potential PET-MAD and D3 (144 atoms): 262 s on 16 vCPUs (Intel Xeon).", "r²SCAN+rVV10 potentials and edges of a bulk crystal in our DFT code (2 atoms): 4 s on 16 vCPUs (Intel Xeon).", "HSE06 band edges of a bulk crystal in our DFT code (2 atoms): 6 s on 16 vCPUs (AMD EPYC).", "r²SCAN+rVV10 relaxation of a slab in our DFT code, 7 runs (48 to 144 atoms): 33 to 1,037 s each on 16 vCPUs (Intel Xeon).", "r²SCAN+rVV10 single point of a slab in our DFT code, 7 runs (48 to 144 atoms): 59 to 409 s each on 16 vCPUs (Intel Xeon)."]}